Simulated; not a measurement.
{"formula": "Ba4Ta2WO12", "space_group": "R3m", "property": "phonon spectrum", "method": {"name": "harmonic phonons by finite displacements in r²SCAN", "program": "The DFT code for the forces and phonopy 4.13 for the interpolation, with our own scripts for the force constants and sums", "known_error": "In our tests of r²SCAN on insulators without moments, the highest optical frequency at Γ, without any longitudinal shift, was typically 1.3% from the measured one (91 crystals) and the entropy at 298 K 1.2% (62), with nine in ten within about 6 and 4%, but one soft polar mode was 30% too low."}, "notes": ["The force constants are from frozen waves at 4 distinct wavevectors, on a superlattice that is at least 11 Å across.", "The LO–TO splitting is from Born charges and ε∞ found by perturbation theory with r²SCAN.", "The optical frequencies at Γ are without the shift of the longitudinal modes.", "The sums over the modes are given whether or not the crystal survives to each temperature, and leave out anharmonicity and thermal expansion.", "An instability between the calculated wavevectors could be missed, as could a weak one to a uniform strain.", "The Debye temperature is that of a Debye spectrum with the same mean frequency, and can lie far from the usual one, which rests on the sound waves.", "The dispersion's lines are in the reciprocal axes of the conventional cell, and run from Γ up to the wave that doubles the primitive cell. A point with * is interpolated, which is least sure for the lowest branches, and can make a real mode imaginary. At ζ = 0 the longitudinal modes have their shift for that direction.", "Wavevectors q are in the reciprocal axes of the conventional cell.", "The values leave out spin–orbit coupling.", "The remaining notes are on the crystal's structure and ground state.", "In a wide-gap oxide of Ti, V, Nb, Ta, Mo or W, the gap in r²SCAN is typically 0 to 15% below the measured edge of absorption, by our tests.", "With spin–orbit coupling a gap in r²SCAN is usually too narrow, so it needn't be nearer the real one than the gap without."], "structure": {"cell": {"a": 5.779, "c": 28.181}, "sites": [["Ba", "3a", 0, 0, 0], ["Ba", "3a", 0, 0, 0.1505], ["Ba", "3a", 0, 0, 0.4218], ["Ba", "3a", 0, 0, 0.5782], ["Ta", "3a", 0, 0, 0.2883], ["Ta", "3a", 0, 0, 0.7105], ["W", "3a", 0, 0, 0.8671], ["O", "9b", 0.1634, 0.8366, 0.7418], ["O", "9b", 0.1639, 0.8361, 0.3269], ["O", "9b", 0.1654, 0.8346, 0.9137], ["O", "9b", 0.1754, 0.8246, 0.5026]], "relaxed_in": "r²SCAN", "starting_structure": "a guess, made by putting other elements into another crystal's structure, and relaxing or resizing it with learned potentials"}, "values": {"has_imaginary_modes": false, "highest_frequency_cm-1": 885, "optical_frequencies_at_gamma_cm-1": [77, 77, 89, 89, 90, 92, 104, 112, 112, 116, 118, 126, 126, 135, 135, 142, 142, 150, 150, 152, 157, 171, 171, 205, 234, 237, 237, 270, 270, 287, 287, 289, 315, 324, 324, 390, 390, 421, 425, 426, 426, 437, 517, 517, 546, 546, 572, 677, 677, 730, 730, 780, 854, 880], "highest_longitudinal_frequency_at_gamma_cm-1": 885, "frequencies_at_zone_boundary_cm-1": {"q = (0, 0, 3/2)": [39, 39, 53, 53, 68, 94, 102, 102, 105, 105, 109, 109, 117, 120, 121, 121, 134, 134, 139, 139, 141, 147, 147, 162, 180, 180, 210, 236, 238, 238, 269, 269, 272, 272, 289, 340, 340, 384, 384, 406, 422, 428, 428, 432, 436, 517, 517, 546, 546, 677, 677, 697, 730, 730, 786, 856, 885], "q = (1/2, 0, 1/2)": [66, 68, 72, 75, 83, 88, 89, 94, 101, 104, 107, 110, 118, 129, 137, 142, 144, 149, 152, 159, 161, 186, 187, 201, 208, 228, 229, 251, 262, 269, 276, 291, 292, 322, 336, 347, 359, 362, 372, 389, 398, 406, 412, 442, 459, 481, 506, 547, 558, 586, 677, 730, 746, 775, 801, 841, 869], "q = (0, 1/2, 1)": [67, 70, 70, 75, 88, 89, 91, 92, 97, 98, 103, 117, 126, 126, 132, 140, 145, 149, 155, 159, 166, 182, 188, 202, 202, 214, 223, 240, 266, 273, 285, 302, 308, 324, 335, 340, 352, 354, 372, 391, 402, 410, 414, 446, 457, 476, 506, 546, 546, 593, 677, 730, 743, 776, 801, 840, 869]}, "dispersion_cm-1": {"(ζ, 0, 0)": {"ζ = 0": [0, 0, 0, 77, 84, 89, 90, 92, 93, 104, 112, 112, 116, 118, 126, 135, 135, 140, 142, 149, 150, 152, 155, 157, 171, 205, 234, 234, 237, 270, 270, 280, 287, 289, 315, 324, 324, 388, 390, 405, 421, 425, 426, 427, 437, 517, 531, 546, 572, 592, 677, 693, 730, 780, 794, 854, 880], "ζ = 3/4*": [45, 50, 63, 80, 82, 84, 93, 103, 107, 107, 108, 115, 120, 124, 127, 127, 138, 141, 146, 152, 161, 162, 176, 179, 192, 212, 226, 251, 252, 265, 267, 281, 286, 315, 316, 331, 333, 368, 379, 405, 411, 417, 421, 438, 449, 501, 512, 546, 556, 604, 677, 717, 730, 779, 792, 848, 877], "ζ = 3/2": [67, 70, 70, 75, 88, 89, 91, 92, 97, 98, 103, 117, 126, 126, 132, 140, 145, 149, 155, 159, 166, 182, 188, 202, 202, 214, 223, 240, 266, 273, 285, 302, 308, 324, 335, 340, 352, 354, 372, 391, 402, 410, 414, 446, 457, 476, 506, 546, 546, 593, 677, 730, 743, 776, 801, 840, 869]}, "(ζ, ζ, 0)": {"ζ = 0": [0, 0, 0, 77, 84, 89, 90, 92, 93, 104, 112, 112, 116, 118, 126, 135, 135, 140, 142, 149, 150, 152, 155, 157, 171, 205, 234, 234, 237, 270, 270, 280, 287, 289, 315, 324, 324, 388, 390, 405, 421, 425, 426, 427, 437, 517, 531, 546, 572, 592, 677, 693, 730, 780, 794, 854, 880], "ζ = 1/3*": [67, 68, 73, 81, 86, 90, 93, 95, 100, 101, 105, 110, 112, 118, 138, 141, 149, 163, 167, 170, 174, 180, 190, 211, 219, 230, 232, 249, 252, 264, 281, 305, 320, 329, 334, 340, 349, 354, 362, 368, 405, 410, 419, 446, 457, 476, 504, 527, 567, 592, 673, 725, 760, 777, 796, 838, 867], "ζ = 1/2": [67, 70, 70, 75, 88, 89, 91, 92, 97, 98, 103, 117, 126, 126, 132, 140, 145, 149, 155, 159, 166, 182, 188, 202, 202, 214, 223, 240, 266, 273, 285, 302, 308, 324, 335, 340, 352, 354, 372, 391, 402, 410, 414, 446, 457, 476, 506, 546, 546, 593, 677, 730, 743, 776, 801, 840, 869]}, "(0, 0, ζ)": {"ζ = 0": [0, 0, 0, 77, 77, 89, 89, 90, 96, 112, 112, 115, 118, 126, 126, 135, 135, 137, 142, 142, 150, 150, 152, 158, 171, 171, 206, 234, 237, 237, 270, 270, 287, 287, 289, 324, 324, 390, 390, 405, 423, 426, 426, 431, 437, 517, 517, 546, 546, 677, 677, 699, 730, 730, 782, 858, 885], "ζ = 3/4*": [22, 22, 42, 66, 66, 95, 95, 97, 97, 111, 111, 114, 118, 124, 124, 125, 134, 134, 141, 141, 147, 147, 147, 160, 176, 176, 208, 235, 238, 238, 270, 270, 278, 278, 289, 333, 333, 387, 387, 405, 422, 427, 427, 431, 436, 517, 517, 546, 546, 677, 677, 698, 730, 730, 784, 857, 885], "ζ = 3/2": [39, 39, 53, 53, 68, 94, 102, 102, 105, 105, 109, 109, 117, 120, 121, 121, 134, 134, 139, 139, 141, 147, 147, 162, 180, 180, 210, 236, 238, 238, 269, 269, 272, 272, 289, 340, 340, 384, 384, 406, 422, 428, 428, 432, 436, 517, 517, 546, 546, 677, 677, 697, 730, 730, 786, 856, 885]}}, "density_of_states": {"bin_width_cm-1": 50, "percent_of_modes": [1, 14, 17, 10, 6, 8, 8, 5, 8, 3, 4, 3, 0, 2, 3, 3, 2, 2]}, "mean_frequency_cm-1": 313, "mean_frequency_by_element_cm-1": {"Ba": 107, "Ta": 181, "W": 188, "O": 414}, "debye_temperature_of_the_mean_frequency_K": 601, "widest_gap_cm-1": 36, "branch_groups": [{"branches": 45, "range_cm-1": [0, 459], "kinetic_energy_percent": {"O": 54, "Ba": 27, "Ta": 13}}, {"branches": 4, "range_cm-1": [476, 573], "kinetic_energy_percent": {"O": 98}}, {"branches": 2, "range_cm-1": [586, 677], "kinetic_energy_percent": {"O": 94}}, {"branches": 4, "range_cm-1": [693, 802], "kinetic_energy_percent": {"O": 94}}, {"branches": 1, "range_cm-1": [838, 858], "kinetic_energy_percent": {"O": 98}}, {"branches": 1, "range_cm-1": [867, 885], "kinetic_energy_percent": {"O": 98}}], "zero_point_energy_meV_per_atom": 58.2, "vibrational_free_energy_meV_per_atom": {"50 K": 58, "100 K": 55, "200 K": 43, "298 K": 22, "600 K": -81, "1000 K": -272}, "vibrational_entropy_J_per_K_mol_atoms": {"50 K": 2.3, "100 K": 7.4, "200 K": 16.9, "298 K": 24.3, "600 K": 39.6, "1000 K": 51.8}, "isochoric_heat_capacity_J_per_K_mol_atoms": {"50 K": 4.8, "100 K": 10.4, "200 K": 16.8, "298 K": 20.0, "600 K": 23.4, "1000 K": 24.3}, "isochoric_specific_heat_at_298_K_J_per_g_K": 0.295, "mean_on_site_force_constant_N_per_m": {"Ba": 109, "Ta": 529, "W": 710, "O": 204}, "rms_displacement_along_one_axis_at_298_K_Å": {"Ba": 0.082, "Ta": 0.058, "W": 0.062, "O": 0.089}, "rms_displacement_along_one_axis_at_0_K_Å": {"Ba": 0.036, "Ta": 0.027, "W": 0.028, "O": 0.059}, "rms_displacement_by_axis_at_298_K_Å": {"Ba": {"c": 0.084, "perpendicular to c": 0.081}, "Ta": {"c": 0.057, "perpendicular to c": 0.059}, "W": {"c": 0.057, "perpendicular to c": 0.065}, "O": {"c": 0.087, "perpendicular to c": 0.09}}}, "ground_state": {"method": "r²SCAN", "program": "dft", "energy_above_hull_meV_per_atom": 0, "magnetic_order": "none"}, "notes_on_the_results": {"notes": ["The zone's boundary is listed only where a wave doubles the cell. The softest mode there has 34% of its kinetic energy on Ba, 34% on Ta, 21% on O and 11% on W, and moves the atoms mostly perpendicular to c. O moves furthest."]}, "run_times": {"this_property": ["r²SCAN single point (19 atoms, 128 k-points): 26 s on 4 vCPUs (AMD EPYC).", "r²SCAN single point, 113 runs: from 12 s (19 atoms, 128 k-points) to 51 s (38 atoms, 64 k-points) on 16 vCPUs (AMD EPYC), summing to 59 min.", "r²SCAN DFPT permittivity and Born charges with their ground state (19 atoms, 32 k-points, further k-points of its own for the field's response): 20 s on 16 vCPUs (AMD EPYC).", "phonopy, phonon spectrum and thermal properties from given force constants (19 atoms): 13 s on 4 vCPUs (Intel Xeon).", "phonopy, phonon density of states from given force constants (19 atoms): 6 s on 4 vCPUs (Intel Xeon).", "phonopy, phonon dispersion from given force constants (19 atoms): 2 s on 4 vCPUs (Intel Xeon).", "Together these used 16 vCPU-hours."]}}